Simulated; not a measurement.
{"formula": "Gd8Sn3O8", "space_group": "C2/m", "property": "altermagnetism and spin splitting", "method": {"name": "r²SCAN", "program": "dft", "known_error": "Its classing of a given order agreed with a second analysis for all 137 antiferromagnets in our tests, so it is as sure as the calculated order and structure."}, "notes": ["These values belong to the calculated collinear order, which may well not be the real one, and another order would have others.", "The values leave out spin–orbit coupling.", "The remaining notes are on the crystal's structure and ground state.", "Without a U, r²SCAN can turn an insulating oxide or halide with moments into a metal.", "r²SCAN can choose the wrong magnetic order in a metal."], "caution": "The crystal's structure or ground state is in some doubt; see the notes after the results.", "structure": {"cell": {"a": 14.07, "b": 3.809, "c": 14.999, "beta": 111.19}, "sites": [["Gd", "4i", 0.1214, 0, 0.6476], ["Gd", "4i", 0.2815, 0, 0.9137], ["Gd", "4i", 0.3556, 0, 0.5762], ["Gd", "4i", 0.4483, 0, 0.1782], ["Sn", "2a", 0, 0, 0], ["Sn", "4i", 0.1619, 0, 0.2499], ["O", "4i", 0.1213, 0, 0.7939], ["O", "4i", 0.1685, 0, 0.5118], ["O", "4i", 0.2946, 0, 0.0677], ["O", "4i", 0.471, 0, 0.3672]], "relaxed_in": "r²SCAN", "starting_structure": "a guess, made by putting other elements into another crystal's structure, and relaxing or resizing it with learned potentials"}, "values": {"is_altermagnet": false, "largest_spin_moment_within_a_sphere_μB": 6.86}, "ground_state": {"method": "r²SCAN", "program": "dft", "energy_above_hull_meV_per_atom": 0, "magnetic_order": "antiferromagnetic", "kind_of_order_is_decided_in_this_method": false}, "notes_on_the_results": {"notes": ["In the calculated order, spins are opposed in all of the Gd2–Gd4 pairs at 3.57 Å and in all of the Gd2–Gd2 pairs at 3.57 Å. An element's sites are numbered as they come in the structure. The real crystal's pattern can be another.", "It isn't an altermagnet, since an inversion takes one spin's atoms to the other's, which makes the two spins' bands the same at every k-point. None of the orders that were searched is one.", "The remaining notes are on the crystal's structure and ground state.", "The magnetic order is undecided, since the lowest states are too close to rank with confidence."]}}